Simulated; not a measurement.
{"formula": "Sr3Sc2IrO9", "space_group": "P-3m1", "property": "Bader charges", "method": {"name": "r²SCAN, with Bader's analysis of the density", "program": "our DFT code", "known_error": "In our tests on over 100 crystals, our DFT code's and VASP's mean charges of an element differed by 0.01 e in the median, and by about 0.3 e at most, in perchlorates, where our DFT code's match a calculation with all the electrons."}, "notes": ["Sites are numbered by element in the order of the structure's list, and are given only where an element's atoms differ by 0.05 e or more.", "A Bader charge is not an oxidation state: in a salt it's usually smaller, and in an alloy it also counts how the atoms share the space.", "Our own script averages the atoms' charges, and gives any maximum of the density on a bond between two like atoms of a non-metal or metalloid to those atoms.", "The values leave out spin–orbit coupling.", "The remaining notes are on the crystal's structure and ground state.", "With spin–orbit coupling a gap in r²SCAN is usually too narrow, so it needn't be nearer the real one than the gap without.", "The magnetic orders were compared without spin–orbit coupling, which is strong on Ir, and can change which is lowest.", "r²SCAN can choose the wrong magnetic order, or give one to a crystal that really has none."], "caution": "The crystal's structure or ground state is in some doubt; see the notes after the results.", "structure": {"cell": {"a": 5.705, "c": 6.979}, "sites": [["Sr", "1a", 0, 0, 0], ["Sr", "2d", "1/3", "2/3", 0.3161], ["Sc", "2d", "1/3", "2/3", 0.8386], ["Ir", "1b", 0, 0, 0.5], ["O", "3e", 0.5, 0, 0], ["O", "6i", 0.1591, 0.8409, 0.6572]], "relaxed_in": "r²SCAN", "starting_structure": "a guess, made by putting other elements into another crystal's structure, and relaxing or resizing it with learned potentials"}, "values": {"mean_charges_e": {"Sr": 1.64, "Sc": 2.06, "Ir": 2.31, "O": -1.26}, "charges_of_unlike_sites_e": {"O1": -1.41, "O2": -1.19}, "mean_basin_volumes_Å3": {"Sr": 16.7, "Sc": 7.9, "Ir": 10.1, "O": 13.4}}, "ground_state": {"method": "r²SCAN", "program": "our DFT code", "energy_above_hull_meV_per_atom": 0, "magnetic_order": "antiferromagnetic"}, "notes_on_the_results": {"notes": ["The remaining notes are on the crystal's structure and ground state.", "Without a U, the gap in r²SCAN of a compound with moments on an open d shell can be several times too narrow."]}, "run_times": {"this_property": ["Our DFT code, r²SCAN single point with Bader charges (30 atoms, 96 k-points, spin-polarised): 54 s on 16 vCPUs (AMD EPYC)."]}}